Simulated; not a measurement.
{"property": "local vibrational modes of a defect", "host": "silicon", "formula": "Si", "defect": "an interstitial C paired with an interstitial F", "symbol": "C_i–F_i", "charge": "-1", "space_group_of_the_host": "Fd-3m", "series": ["Local modes of an interstitial C paired with another defect, in silicon", "Local modes of C_i–F_i in silicon, by charge", "Local modes of C_i–F_i(-1) across hosts"], "method": "Every value is calculated by DFT, and not measured, in the plane-wave PAW program VASP 6.6.1, and is in the meta-GGA r²SCAN unless it's under another method's name. The cell has 216 sites, on the lattice of r²SCAN in our DFT code, with one mean-value k-point, a cutoff of 500 eV and the PAW files C_GW_new, F_GW_new and Si. Its charge has a uniform background, and its forces no correction for that. Each run began with a rough one in PBEsol, from neutral atoms, whose mismatch in charge can set off a BRMIX warning there. The form and spin that it starts from were the lowest at this charge in HSE06, in a search of many sites, shapes and spins in our DFT code, on an earlier build, in which this charge is stable for some Fermi levels. That leaves out states whose carrier spreads into the host's bands. Such a search misses a lower form in about 4% of cases. r²SCAN relaxed that start, and moved each light atom (C#1 and F#2) by ±0.02 Å along three axes. The other force constants began as the perfect supercell's in r²SCAN, with guessed springs for new bonds. Those that a local mode needs were then calculated, by further moves along it, until at least 95% of it lay along calculated moves. That analysis is by our own code. To compare methods, r²SCAN, the screened hybrid HSE06 and the GGAs PBEsol and RPBE were each set to relax the defect in a cell of 64 sites with one k-point, and to move it there along the highest of those modes, up to three (only the highest of a degenerate set), allowing for a small change in their shape. All keep that one lattice. Each method's own would change its values. There is no dispersion term, spin–orbit coupling, temperature or zero-point expansion of the lattice.", "lab_check": "For modes of heavier atoms, r²SCAN passed a check against 45 measured lines in semiconductors, with none in an oxide. It found no mode for one. Its harmonic values of the rest were 2.0% off on average and 9% at worst, and its changes between defects in one host were 8% off, with the right sign in 269 of the 270 that were over 3%. HSE06 was about 2% off, and PBEsol and RPBE 3 to 4% too low. Over both H and heavier atoms, 45 isotope shifts were 4.6% off. Most of the measured lines were read in abstracts, reviews and tables, and no mode in a gap of the host's bands was among them.", "known_error": "In four defects in silicon, a 2×2×2 k-mesh changed the local modes in this cell by at most 1.3%. But it changed the two of H beside Pt by 6% and 25%, and H beside Ag didn't converge on it, so a defect with a deep level and a soft bond can be much further off. Harder PAW files at 950 eV changed 115 defects' modes by 0.5% on average and 7% at most. Moving every atom changed three defects' by at most 0.2%. A mode near a band's edge can count as local in one cell and not in another, and one can be missed if it's weakly localised, above all in a gap, or if it lies mostly on a displaced neighbour. Under 1,000 cm⁻¹ HSE06's values, which come from its forces, are now and then rough. ", "definitions": "A local mode here lies outside the perfect crystal's phonon bands (over 1% above their top, or in a gap and 2.5% clear of them), and has at least 30% of its kinetic energy on the light atoms and their neighbours. The defect's other atoms may have modes of their own, which are given apart, and only where they were calculated and lie over 2% above the bands. The point group is that of the atoms within about 3 Å of the defect, to 0.05 Å. Modes that it makes degenerate are given as one, at their mean, since the cell's shape and its k-points can split them, and can lower the point group too. Wavenumbers are harmonic unless they're called anharmonic, and are for each element's commonest isotope. Whether a mode shows in infrared absorption or Raman scattering isn't calculated. A light atom's force constants and own wavenumbers are with every other atom held, along its three principal axes, and aren't lines of a spectrum. Its quartiles are those of the wavenumbers among which its kinetic energy along that axis is shared once all atoms move. Inside the host's bands these are rough, since they rest mostly on the perfect crystal's force constants, and are no sharp lines. A small v is a vacancy.", "notes": ["The partly guessed force constants suggest a further mode above the host's bands, on the defect's other atoms. It wasn't calculated, and may be false."], "structure_in_r²SCAN": {"shape": "One C lies between the sites, with 3 Si at 1.76 to 1.82 Å. One F lies between the sites, with 1 Si at 1.66 Å. Those two atoms are 2.71 Å apart.", "point_group": "Cs", "atoms_Å": {"C#1": "0.000 0.000 0.000", "F#2": "1.167 -1.190 2.141", "Si#3": "0.022 -0.051 1.755", "Si#4": "-1.222 1.216 -0.538", "Si#5": "1.212 -1.219 -0.610"}, "largest_force_left_eV/Å": 0.006}, "electrons_in_r²SCAN": {"net_spin_μB": 0, "least_gap_within_one_spin_at_the_k_point_eV": 0.64, "energies_of_other_net_spins_above_it_unrelaxed_with_64_sites_and_one_k_point_eV": {"2 μB": 0.68}}, "top_of_the_host's_phonon_bands_in_r²SCAN": "519 cm⁻¹, from the force constants of a perfect cell of 216 sites.", "local_modes": [{"r²SCAN_wavenumber_cm⁻¹": 958, "degeneracy": 1, "lies": "84% above the host's phonon bands", "shares_of_its_kinetic_energy": {"C#1": 0.83, "Si#4": 0.09, "Si#3": 0.05, "Si#5": 0.03}, "moves_for_a_longest_of_1": {"C#1": "0.62 -0.62 0.48", "Si#3": "-0.02 0.03 -0.15", "Si#4": "-0.14 0.15 -0.07", "Si#5": "-0.09 0.09 0.03"}, "changes_of_bonds_with_those_moves": {"C#1–Si#3": -0.66, "C#1–Si#4": 1.2, "C#1–Si#5": -0.79}, "direction_of_C#1's_move": "6° from a ⟨111⟩ direction", "isotopes_in_r²SCAN": [{"change": "¹³C in place of ¹²C at C#1", "wavenumber_cm⁻¹": 927, "shift_cm⁻¹": -31.0}], "by_method_with_64_sites_and_one_k_point_cm⁻¹": {"r²SCAN": 976, "HSE06": 986, "PBEsol": 959, "RPBE": 955}, "methods'_range_as_%_of_their_mean": 3.2}, {"r²SCAN_wavenumber_cm⁻¹": 924, "degeneracy": 1, "lies": "78% above the host's phonon bands", "shares_of_its_kinetic_energy": {"C#1": 0.76, "Si#3": 0.18, "Si#5": 0.04}, "moves_for_a_longest_of_1": {"C#1": "0.37 -0.36 -0.86", "Si#3": "0.01 -0.02 0.32", "Si#4": "-0.05 0.05 0.00", "Si#5": "-0.10 0.10 0.07"}, "changes_of_bonds_with_those_moves": {"C#1–Si#3": 1.16, "C#1–Si#4": 0.3, "C#1–Si#5": -0.93, "F#2–Si#3": -0.14}, "direction_of_C#1's_move": "24° from a ⟨111⟩ direction", "isotopes_in_r²SCAN": [{"change": "¹³C in place of ¹²C at C#1", "wavenumber_cm⁻¹": 896, "shift_cm⁻¹": -27.6}, {"change": "³⁰Si in place of ²⁸Si at Si#3", "wavenumber_cm⁻¹": 918, "shift_cm⁻¹": -5.7}], "by_method_with_64_sites_and_one_k_point_cm⁻¹": {"r²SCAN": 928, "HSE06": 939, "PBEsol": 897, "RPBE": 900}, "methods'_range_as_%_of_their_mean": 4.5}, {"r²SCAN_wavenumber_cm⁻¹": 702, "degeneracy": 1, "lies": "35% above the host's phonon bands", "motion": "It mainly stretches Si#3–F#2.", "shares_of_its_kinetic_energy": {"F#2": 0.61, "Si#3": 0.36}, "moves_for_a_longest_of_1": {"C#1": "0.02 -0.01 -0.18", "F#2": "0.69 -0.69 0.21", "Si#3": "-0.44 0.43 -0.11", "Si#4": "0.02 -0.02 0.04", "Si#5": "-0.04 0.04 0.00"}, "changes_of_bonds_with_those_moves": {"C#1–Si#5": -0.13, "F#2–Si#3": 1.63}, "direction_of_F#2's_move": "12° from a ⟨110⟩ direction", "isotopes_in_r²SCAN": [{"change": "³⁰Si in place of ²⁸Si at Si#3", "wavenumber_cm⁻¹": 693, "shift_cm⁻¹": -8.4}], "by_method_with_64_sites_and_one_k_point_cm⁻¹": {"r²SCAN": 701, "HSE06": 702, "PBEsol": 656, "RPBE": 646}, "methods'_range_as_%_of_their_mean": 8.3}], "light_atoms_in_r²SCAN": [{"atom": "C#1", "neighbours_Å": {"Si#3": 1.756, "Si#4": 1.806, "Si#5": 1.824}, "principal_axes": [{"axis": "-0.67 0.67 -0.33", "force_constant_eV/Å²": 34.3, "own_wavenumber_cm⁻¹": 881, "quartiles_cm⁻¹": [960, 960, 960]}, {"axis": "0.24 -0.22 -0.94", "force_constant_eV/Å²": 29.6, "own_wavenumber_cm⁻¹": 819, "quartiles_cm⁻¹": [920, 920, 920]}, {"axis": "0.71 0.71 0.01", "force_constant_eV/Å²": 2.6, "own_wavenumber_cm⁻¹": 243, "quartiles_cm⁻¹": [180, 240, 260]}]}, {"atom": "F#2", "neighbours_Å": {"Si#3": 1.66}, "principal_axes": [{"axis": "-0.69 0.69 -0.21", "force_constant_eV/Å²": 23.1, "own_wavenumber_cm⁻¹": 575, "quartiles_cm⁻¹": [270, 700, 700]}, {"axis": "-0.17 0.14 0.98", "force_constant_eV/Å²": 5.28, "own_wavenumber_cm⁻¹": 275, "quartiles_cm⁻¹": [270, 280, 280]}, {"axis": "0.70 0.71 0.02", "force_constant_eV/Å²": 3.96, "own_wavenumber_cm⁻¹": 238, "quartiles_cm⁻¹": [190, 240, 260]}]}], "bonds_by_method_with_64_sites_and_one_k_point_Å": {"mean from C#1 to Si#3, Si#4 and Si#5": {"r²SCAN": 1.79, "HSE06": 1.787, "PBEsol": 1.798, "RPBE": 1.8}, "F#2–Si#3": {"r²SCAN": 1.661, "HSE06": 1.66, "PBEsol": 1.685, "RPBE": 1.693}}, "host_crystal": {"primitive_cell_Å": ["0.0000 2.7221 -2.7221", "-2.7221 -2.7221 0.0000", "0.0000 2.7221 2.7221"], "supercell_matrices": {"216 sites": [[-3, -6, -3], [-3, 0, 3], [-3, 0, -3]], "64 sites": [[-2, -4, -2], [-2, 0, 2], [-2, 0, -2]]}}, "run_times": ["r²SCAN relaxation, force constants and local modes, in VASP, in the main cell (218 atoms): 10,143 s on 32 vCPUs (AMD EPYC).", "r²SCAN relaxation and displacements, in VASP, in the small cell (66 atoms): 380 s on 16 vCPUs (Intel Xeon).", "HSE06 relaxation and displacements, in VASP, in the small cell (66 atoms): 756 s on 16 vCPUs (AMD EPYC).", "PBEsol relaxation and displacements, in VASP, in the small cell (66 atoms): 201 s on 16 vCPUs (AMD EPYC).", "RPBE relaxation and displacements, in VASP, in the small cell (66 atoms): 175 s on 16 vCPUs (AMD EPYC).", "r²SCAN single point at another spin, in VASP, in the small cell (66 atoms): 130 s on 16 vCPUs (AMD EPYC)."]}